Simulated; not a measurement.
{"material": "P2₁/m MoTe₂(001) on C2/m As₂Te₃(001)", "family": "metals on semiconductors and insulators", "design": {"substrate": "As2Te3", "film": "MoTe2 P2_1/m", "fit": 1}, "method": "One abrupt interface between two stoichiometric slabs in vacuum, at 0 K, with the film strained to the substrate. Indices are on the axes of each space group's standard setting. Each crystal was relaxed beforehand in r²SCAN+rVV10 in VASP. The learned potential PET-MAD ranked its faces and endings, and with D3 chose the arrangement, and but for magnetic metals and some other magnets set the film's thinning and inner displacements and each slab's far face, which DFT holds as they are. r²SCAN+rVV10 in our DFT code (PAW, 480 eV, dipole correction) relaxed up to 6 Å on each side of the interface, and the same atoms of each slab alone, for up to three pairs of endings. The values are those of the pair with the highest work of separation less the cost of its two cuts, which is the potential's less what the bare slabs gain in DFT. Band edges are those of the unstrained bulk crystals in HSE06, plus any spin–orbit shift from r²SCAN in VASP, lined up by the atoms' potentials in each slab's middle, and followed to the interface along any field there.", "check_against_measurements": {"summary": "The barriers were compared with published measurements on 249 pairs, whatever face was measured and with a pair's two barriers related by its measured gap, and were 0.45 eV off for electrons and 0.53 for holes (root mean square), with the largest misses on wide gaps. Their differences between two substrates under one metal beat predicting none, though for electrons only narrowly without the gaps of over 5 eV, but those between two metals on one substrate didn't: they were 0.44 eV off against 0.38, though 70% of those measured at 0.2 eV or more had the right sign. The works were compared with those of 62 pairs, mostly from liquid drops on ceramics or glass and then raised by 28% (the median by which the solid metals' calculated surface energies exceed their liquids' measured surface tensions), and were 0.76 J/m² too high on average, most of all on nitrides, SiC and diamond, and their differences were worse than predicting none (1.04 against 0.54 J/m²). The dipole is unchecked. Where two metals' barriers were calculated to differ by 0.65 eV or more, the measured difference was typically a third of that, so a ranking of metals is the calculation's, and may not hold in real contacts. The 25 electron barriers that were calculated at 0.6 eV or less, with 1.5 eV or more for holes, were 0.5 eV too low on average. About a fifth of the library was added after this comparison: most of its magnets, ordered alloys and semimetals, every crystal of over 24 atoms, and those with Pr, Nd or a noble gas. Eleven electron barriers with those metals, seven of them Cr's, were then 0.77 eV off, or 0.43 without Cr on BN, which was 2.2 eV too low. Three more were stopped unfinished.", "properties": {"electron barrier": {"bar": "missed, with an error in a change of substrate of 0.63 eV, against a bar of 0.40 and 1.31 for predicting no change", "least_change_taken_as_resolved": "0.65 eV"}, "hole barrier": {"bar": "missed, with an error in a change of substrate of 0.80 eV, against a bar of 0.40 and 1.71 for predicting no change", "least_change_taken_as_resolved": "0.8 eV"}}, "failed": {"a barrier's change between two metals on one substrate": "an error of 0.44 eV, against a bar of 0.40 and 0.38 for predicting no change", "work of separation": "an error in a change of 1.04 J/m², against a bar of 0.45 and 0.54 for predicting no change"}}, "known_limit": "Against measurements of liquid metals on crystals with a gap, this method's works of separation did worse than predicting no change. They are those of ideal, clean faces, and can be many times the measured ones, above all on diamond, SiC and nitrides. Our DFT code often warns that a k-mesh, which is shifted off Γ, lacks the crystal's symmetry. For 107 bulk crystals with that warning, the HSE06 gaps were within 0.1 eV of VASP's. Its effect on the slabs is untested.", "warnings": ["Spin–orbit coupling may close or invert As₂Te₃'s gap, which these edges don't allow for, so they may be out by a few tenths of an eV.", "Nothing tests how far the two crystals would react in time, or whether this interface could be grown. Other faces, endings or oxygen contents can give very different values."], "caution": "Some of these results are doubtful; see the notes after them.", "substrate": {"formula": "As2Te3", "space_group": "C2/m", "lattice_lengths_A": [14.653, 4.022, 10.022], "face": "(001)", "cells_in_the_ending": 1, "outer_planes_before_relaxing": "As, Te at 1.0 Å, Te at 1.5 Å, As at 3.0 Å", "on_the_relaxed_bare_face": "each element's outermost atom lies at a depth of 0.0 Å for As and 0.8 Å for Te", "hse06_gap_eV": 0.67, "r2scan_rvv10_gap_without_spin_orbit_coupling_eV": 0.57, "spin_orbit_coupling_included": true, "bare_ionisation_energy_eV": 4.89, "bare_electron_affinity_eV": 4.23}, "film": {"formula": "MoTe2", "space_group": "P2_1/m", "lattice_lengths_A": [6.331, 3.497, 14.167], "face": "(001)", "cells_in_the_ending": 1, "outer_planes_before_relaxing": "Te, Te at 0.6 Å, Mo₂ at 2.1 Å", "on_the_relaxed_bare_face": "each element's outermost atom lies at a depth of 0.0 Å for Te and 1.9 Å for Mo", "note": "The lattice lengths are the unstrained crystal's, and the bare levels the strained film's.", "bare_work_function_eV": 4.84}, "fit": "4 cells of MoTe₂(001) on 3 of As₂Te₃(001), with [120] along [1-30], in 88.4 Å² and 138 atoms; the film is strained by +4.8% and −4.7% in the plane and +0.1% along its normal", "values": {"electron_barrier_eV": 0.54, "hole_barrier_eV": 0.12, "work_of_separation_J_per_m2": 0.27, "shortest_distance_across_A": 3.35, "interface_dipole_eV": 0.07}, "standard_errors": {"interface_dipole_eV": 0.01}, "definitions": {"electron_barrier_eV": "The substrate's conduction edge less the Fermi level.", "hole_barrier_eV": "The Fermi level less the substrate's valence edge.", "work_of_separation_J_per_m2": "The energy to part the interface into two relaxed slabs, with the film still strained.", "shortest_distance_across_A": "The shortest distance between an atom of the substrate and one of the film.", "interface_dipole_eV": "How far joining raises the film's levels against the substrate's, from where a common vacuum level puts them.", "standard_errors": "Rough allowances for tied endings, a field in a slab, charge in r²SCAN's bands or a semimetal's gap on the k-mesh. They aren't statistical, and leave out the method's own error."}, "search": ["the learned potential PET-MAD, with D3's dispersion, relaxed 32 placings of 2 pairs of endings, and has a work of separation of 0.36 J/m² for this one", "As₂Te₃ ends, before relaxing and in one cell of its face, in As, Te at 1.0 Å, Te at 1.5 Å, As at 3.0 Å", "MoTe₂ ends, before relaxing and in one cell of its face, in Te, Te at 0.6 Å, Mo₂ at 2.1 Å"], "other_endings": ["in the same DFT with MoTe₂ ending in another arrangement of the same planes, which ranks 0.01 J/m² behind: electron barrier 0.55 eV, hole barrier 0.12 eV, dipole +0.05 eV and work of separation 0.27 J/m², with a bare work function of 4.83 eV for MoTe₂ and Te–As nearest across (its joined cell's furthest atom, of Mo, moved 0.68 Å)", "another pair of endings ties with the first, in this ranking or in the potential's alone, so its values could have come first"], "bonding": "shortest distance across 3.35 Å (Te–As, the film's atom first); contacts within 1.17 times their covalent radii and 0.7 Å of both atoms' shortest: none", "structure": {"cell_A": [[-6.032, -7.327, 0.0], [6.032, -7.327, 0.0], [0.0, 0.0, 56.0]], "symbols": "As Te Te As Te Te As Te Te As As Te Te As Te Te As Te Te As As Te Te As Te Te As Te Te As As Te Te As Te Te As Te Te As As Te Te As Te Te As Te Te As As Te Te As Te Te As Te Te As As Te Te As Te Te As Te Te As As Te Te As Te Te As Te Te As As Te Te As Te Te As Te Te As Te Te Mo Mo Te Te Te Te Mo Mo Te Te Te Te Mo Mo Te Te Te Te Mo Mo Te Te Te Te Mo Mo Te Te Te Te Mo Mo Te Te Te Te Mo Mo Te Te Te Te Mo Mo Te Te", "substrate_atoms": 90, "positions_from_the_learned_potential_A": [[0.01, -0.35, 6.9], [-2.01, -5.22, 7.75], [4.04, -8.75, 8.34], [-0.0, -6.03, 9.72], [0.0, -3.52, 10.81], [-2.01, -7.03, 11.47], [-2.01, -4.5, 12.56], [4.02, -9.21, 14.02], [0.0, -5.41, 14.5], [0.0, -2.97, 15.52], [-2.01, -6.78, 16.78], [-2.01, -4.35, 17.8], [4.02, -7.87, 18.27], [0.0, -5.25, 19.73], [0.0, -2.72, 20.82], [-2.01, -6.23, 21.47], [-2.01, -3.69, 22.55], [4.02, -8.4, 24.01], [0.0, -4.6, 24.49], [0.0, -2.16, 25.51], [-2.01, -5.97, 26.77], [-2.01, -3.54, 27.79], [0.0, -7.06, 28.26], [0.0, -4.44, 29.72], [-0.01, -1.92, 30.81], [-2.02, -5.44, 31.46], [-2.02, -2.92, 32.59], [4.02, -7.54, 33.87], [-0.03, -3.72, 34.56], [-0.03, -1.25, 35.42], [-2.0, -7.68, 6.9], [2.01, -5.22, 7.75], [-4.01, -8.75, 8.34], [4.02, -6.03, 9.72], [-2.01, -10.85, 10.81], [2.01, -7.03, 11.47], [2.01, -4.5, 12.56], [-4.02, -9.21, 14.02], [4.02, -5.41, 14.5], [-2.01, -10.3, 15.52], [2.01, -6.78, 16.78], [2.01, -4.35, 17.8], [-4.02, -7.87, 18.27], [4.02, -5.25, 19.73], [-2.01, -10.05, 20.82], [2.01, -6.23, 21.47], [2.01, -3.69, 22.55], [-4.02, -8.4, 24.01], [-2.01, -11.92, 24.49], [-2.01, -9.49, 25.51], [2.01, -5.97, 26.77], [2.01, -3.54, 27.79], [4.02, -7.06, 28.26], [-2.01, -11.77, 29.72], [-2.03, -9.25, 30.82], [2.01, -5.41, 31.46], [1.99, -2.91, 32.59], [-4.04, -7.52, 33.97], [-2.0, -11.1, 34.49], [-1.97, -8.63, 35.33], [2.03, -7.68, 6.9], [0.0, -12.55, 7.75], [0.01, -8.75, 8.34], [-4.03, -6.03, 9.72], [2.01, -10.85, 10.81], [-0.0, -14.36, 11.47], [-0.0, -11.83, 12.56], [-0.0, -9.21, 14.02], [-4.02, -5.41, 14.5], [2.01, -10.3, 15.52], [-0.0, -14.11, 16.78], [0.0, -11.68, 17.8], [0.0, -7.87, 18.27], [-4.02, -5.25, 19.73], [2.01, -10.05, 20.82], [0.0, -13.55, 21.47], [-0.0, -11.02, 22.55], [-0.0, -8.4, 24.01], [2.01, -11.92, 24.49], [2.01, -9.49, 25.51], [-0.0, -13.3, 26.77], [0.0, -10.87, 27.79], [-4.02, -7.06, 28.26], [2.01, -11.77, 29.72], [2.01, -9.25, 30.8], [0.01, -12.76, 31.45], [0.01, -10.25, 32.56], [-0.0, -7.52, 33.87], [2.0, -11.02, 34.56], [1.99, -8.53, 35.37], [0.52, -13.67, 49.1], [-2.47, -8.18, 48.54], [-0.04, -0.85, 47.15], [-3.92, -6.35, 46.93], [4.54, -6.34, 45.57], [-4.48, -8.18, 44.98], [5.1, -8.14, 41.96], [-4.08, -6.36, 41.73], [-0.4, -13.37, 40.14], [-2.65, -7.93, 40.0], [-5.15, -8.14, 38.81], [-2.04, -6.31, 37.96], [0.52, -10.0, 49.1], [-2.47, -4.51, 48.54], [-0.04, -11.84, 47.15], [2.12, -10.01, 46.93], [-1.49, -10.01, 45.57], [1.55, -11.84, 44.98], [-1.16, -11.82, 42.19], [1.99, -10.0, 41.4], [-0.51, -10.21, 40.19], [-2.8, -4.76, 40.0], [0.88, -11.77, 38.39], [3.79, -10.0, 38.17], [0.52, -6.34, 49.1], [3.57, -8.18, 48.54], [-0.04, -8.18, 47.15], [2.12, -6.35, 46.93], [-1.49, -6.34, 45.57], [1.55, -8.18, 44.98], [-0.93, -8.12, 41.97], [1.95, -6.4, 41.77], [-0.37, -6.02, 40.13], [3.36, -7.96, 39.99], [0.84, -8.17, 38.79], [3.98, -6.34, 37.96], [0.52, -2.68, 49.1], [3.57, -4.51, 48.54], [-0.04, -4.51, 47.15], [2.12, -2.69, 46.93], [-1.49, -2.68, 45.57], [1.55, -4.51, 44.98], [-1.14, -4.47, 42.17], [1.99, -2.66, 41.4], [-0.5, -2.88, 40.15], [3.19, -4.82, 40.03], [0.9, -4.45, 38.36], [-2.28, -10.04, 38.26]], "relaxed_positions_A": [[0.01, -0.35, 6.9], [-2.01, -5.22, 7.75], [4.04, -8.75, 8.34], [-0.0, -6.03, 9.72], [0.0, -3.52, 10.81], [-2.01, -7.03, 11.47], [-2.01, -4.5, 12.56], [4.02, -9.21, 14.02], [0.0, -5.41, 14.5], [0.0, -2.97, 15.52], [-2.01, -6.78, 16.78], [-2.01, -4.35, 17.8], [4.02, -7.87, 18.27], [0.0, -5.25, 19.73], [0.0, -2.72, 20.82], [-2.01, -6.23, 21.47], [-2.01, -3.69, 22.55], [4.02, -8.4, 24.01], [0.0, -4.6, 24.49], [0.0, -2.16, 25.51], [-2.01, -5.97, 26.77], [-2.01, -3.54, 27.79], [0.0, -7.06, 28.26], [0.0, -4.44, 29.72], [-0.02, -1.93, 30.83], [-2.02, -5.44, 31.44], [-2.03, -2.95, 32.57], [4.0, -7.56, 33.77], [-0.01, -3.73, 34.52], [-0.03, -1.24, 35.31], [-2.0, -7.68, 6.9], [2.01, -5.22, 7.75], [-4.01, -8.75, 8.34], [4.02, -6.03, 9.72], [-2.01, -10.85, 10.81], [2.01, -7.03, 11.47], [2.01, -4.5, 12.56], [-4.02, -9.21, 14.02], [4.02, -5.41, 14.5], [-2.01, -10.3, 15.52], [2.01, -6.78, 16.78], [2.01, -4.35, 17.8], [-4.02, -7.87, 18.27], [4.02, -5.25, 19.73], [-2.01, -10.05, 20.82], [2.01, -6.23, 21.47], [2.01, -3.69, 22.55], [-4.02, -8.4, 24.01], [-2.01, -11.92, 24.49], [-2.01, -9.49, 25.51], [2.01, -5.97, 26.77], [2.01, -3.54, 27.79], [4.02, -7.06, 28.26], [-2.01, -11.77, 29.72], [-2.02, -9.26, 30.82], [2.0, -5.43, 31.45], [2.01, -2.94, 32.56], [-4.03, -7.54, 33.83], [-2.02, -11.1, 34.49], [-2.01, -8.61, 35.28], [2.03, -7.68, 6.9], [0.0, -12.55, 7.75], [0.01, -8.75, 8.34], [-4.03, -6.03, 9.72], [2.01, -10.85, 10.81], [-0.0, -14.36, 11.47], [0.0, -11.83, 12.56], [0.0, -9.21, 14.02], [-4.02, -5.41, 14.5], [2.01, -10.3, 15.52], [0.0, -14.11, 16.78], [0.0, -11.68, 17.8], [0.0, -7.87, 18.27], [-4.02, -5.25, 19.73], [2.01, -10.05, 20.82], [0.0, -13.55, 21.47], [0.0, -11.02, 22.55], [0.0, -8.4, 24.01], [2.01, -11.92, 24.49], [2.01, -9.49, 25.51], [0.0, -13.3, 26.77], [0.0, -10.87, 27.79], [-4.02, -7.06, 28.26], [2.01, -11.77, 29.72], [2.0, -9.26, 30.83], [0.0, -12.76, 31.45], [-0.01, -10.27, 32.56], [-0.01, -7.55, 33.83], [1.99, -11.05, 34.56], [2.0, -8.56, 35.33], [1.04, -13.71, 49.27], [-1.95, -8.22, 48.7], [0.48, -0.89, 47.31], [-3.4, -6.39, 47.09], [5.05, -6.38, 45.73], [-3.97, -8.22, 45.15], [5.12, -8.21, 42.19], [-3.93, -6.34, 41.54], [-0.41, -13.76, 40.24], [-2.38, -7.94, 39.93], [-4.87, -8.06, 38.64], [-1.92, -6.15, 38.02], [1.04, -10.04, 49.27], [-1.95, -4.55, 48.7], [0.48, -11.88, 47.31], [2.63, -10.05, 47.09], [-0.98, -10.05, 45.73], [2.07, -11.88, 45.15], [-1.05, -12.01, 42.25], [1.95, -10.08, 41.65], [-0.56, -10.19, 40.39], [-2.55, -4.38, 40.03], [0.97, -11.79, 38.72], [3.99, -9.94, 38.07], [1.04, -6.38, 49.27], [4.08, -8.22, 48.7], [0.48, -8.21, 47.31], [2.63, -6.39, 47.09], [-0.98, -6.38, 45.73], [2.07, -8.22, 45.15], [-0.87, -8.05, 42.07], [2.01, -6.49, 41.84], [-0.15, -5.93, 40.12], [3.42, -8.25, 40.08], [0.89, -8.21, 38.81], [3.94, -6.45, 38.11], [1.04, -2.72, 49.27], [4.08, -4.55, 48.7], [0.48, -4.55, 47.31], [2.63, -2.72, 47.09], [-0.98, -2.72, 45.73], [2.07, -4.55, 45.15], [-0.86, -4.36, 42.15], [2.18, -2.62, 41.47], [-0.33, -2.57, 40.17], [3.22, -4.89, 40.14], [1.07, -4.35, 38.39], [-2.09, -10.11, 38.28]], "largest_force_eV_per_A": 0.057}, "notes_on_the_results": {"warnings": ["MoTe₂ has few states at its Fermi level, which its faces, strain or doping can therefore move, and it's calculated without spin–orbit coupling."]}, "run_times": ["structure search with the learned potential PET-MAD and D3 (138 atoms): 224 s on 16 vCPUs (AMD EPYC).", "r²SCAN+rVV10 potentials and edges of a bulk crystal in our DFT code (10 atoms): 6 s on 16 vCPUs (AMD EPYC).", "HSE06 band edges of a bulk crystal in our DFT code (10 atoms): 19 s on 16 vCPUs (AMD EPYC).", "r²SCAN+rVV10 relaxation of a slab in our DFT code, 5 runs (48 to 138 atoms): 150 to 1,643 s each on 16 vCPUs (AMD EPYC, Intel Xeon).", "r²SCAN+rVV10 single point of a slab in our DFT code, 2 runs (138 atoms): 521 to 635 s each on 60 vCPUs (AMD EPYC).", "r²SCAN+rVV10 single point of a slab in our DFT code, 3 runs (48 to 90 atoms): 92 to 354 s each on 16 vCPUs (AMD EPYC, Intel Xeon)."]}